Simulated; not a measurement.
{"property": "local vibrational modes of a defect", "host": "SiGe, ordered as zinc blende (the real alloy is random)", "formula": "SiGe", "defect": "an interstitial H", "symbol": "H_i", "charge": "-1", "space_group_of_the_host": "F-43m", "series": ["Local modes of an interstitial atom in SiGe, ordered as zinc blende (the real alloy is random)", "Local modes of H_i in SiGe, ordered as zinc blende (the real alloy is random), by charge", "Local modes of H_i(-1) across hosts"], "method": "Every value is calculated by DFT, and not measured, in the plane-wave PAW program VASP 6.6.1, and is in the meta-GGA r²SCAN unless it's under another method's name. The cell has 64 sites, on the lattice of r²SCAN in our DFT code, with a shifted 2×2×2 k-mesh, a cutoff of 500 eV and the PAW files Ge_d, H_GW and Si. Its charge has a uniform background, and its forces no correction for that. Each run began with a rough one in PBEsol, from neutral atoms, whose mismatch in charge can set off a BRMIX warning there. The form and spin that it starts from were the lowest at this charge in HSE06, in a search of many sites, shapes and spins in our DFT code, on an earlier build, in which this charge is stable for some Fermi levels. That leaves out states whose carrier spreads into the host's bands. Such a search misses a lower form in about 4% of cases. r²SCAN relaxed that start, and moved the light atom (H#1) by ±0.02 Å along three axes. The other force constants began as the perfect supercell's in r²SCAN, with guessed springs for new bonds. Those that a local mode needs were then calculated, by further moves along it, until at least 95% of it lay along calculated moves. That analysis is by our own code. To compare methods, r²SCAN, the screened hybrid HSE06 and the GGAs PBEsol and RPBE were each set to relax the defect in a cell of 64 sites with one k-point, and to move it there along the highest of those modes, up to three (only the highest of a degenerate set), allowing for a small change in their shape. All keep that one lattice. Each method's own would change its values. A stretch's anharmonic levels solve Schrödinger's equation on r²SCAN's curve along that mode alone. That leaves out its coupling to bends, rotation and the neighbours' own motion, which matters most for H between two atoms or in a strong hydrogen bond. There is no dispersion term, spin–orbit coupling, temperature or zero-point expansion of the lattice.", "lab_check": "For modes of H, r²SCAN passed a check against 43 measured lines, mostly stretches, in Si, Ge, III–V and II–VI compounds and oxides. Taking the anharmonic fundamental where one is given, it was 3.3% off on average and 12% at worst, and its changes between defects in one host were 15% off, with the right sign in all 61 that were over 3%. Ten of those stretches have only a harmonic value, which was 5% too high on average. With the same anharmonic shifts, HSE06 was about 4% off (mostly too high), PBEsol 6% (mostly too low) and RPBE 3%. Over both H and heavier atoms, 45 isotope shifts were 4.6% off. Most of the measured lines were read in abstracts, reviews and tables, and no mode in a gap of the host's bands was among them.", "known_error": "No larger cell was tried in this host. In silicon, a cell of this size with this k-mesh mostly gave wavenumbers up to 3% lower than one of 216 sites, and another structure for H beside Pt or Ag. Harder PAW files at 950 eV changed 115 defects' modes by 0.5% on average and 7% at most. Moving every atom changed three defects' by at most 0.2%. A mode near a band's edge can count as local in one cell and not in another, and one can be missed if it's weakly localised, above all in a gap, or if it lies mostly on a displaced neighbour. Under 1,000 cm⁻¹ HSE06's values, which come from its forces, are now and then rough. ", "definitions": "A local mode here lies outside the perfect crystal's phonon bands (over 1% above their top, or in a gap and 2.5% clear of them), and has at least 30% of its kinetic energy on the light atoms and their neighbours. The defect's other atoms may have modes of their own, which are given apart, and only where they were calculated and lie over 2% above the bands. The point group is that of the atoms within about 3 Å of the defect, to 0.05 Å. Modes that it makes degenerate are given as one, at their mean, since the cell's shape and its k-points can split them, and can lower the point group too. Wavenumbers are harmonic unless they're called anharmonic, and are for each element's commonest isotope. Whether a mode shows in infrared absorption or Raman scattering isn't calculated. A light atom's force constants and own wavenumbers are with every other atom held, along its three principal axes, and aren't lines of a spectrum. Its quartiles are those of the wavenumbers among which its kinetic energy along that axis is shared once all atoms move. Inside the host's bands these are rough, since they rest mostly on the perfect crystal's force constants, and are no sharp lines. A small v is a vacancy.", "notes": ["The perfect host's force constants were calculated with the PAW file Ge_d_GW in place of Ge_d."], "structure_in_r²SCAN": {"shape": "One H lies between the sites, with 1 Si at 1.61 Å.", "point_group": "C3v", "atoms_Å": {"H#1": "0.000 0.000 0.000", "Si#2": "0.931 -0.932 0.933", "Ge#3": "2.664 0.221 -0.220", "Ge#4": "-0.223 -2.665 -0.220", "Ge#5": "-0.222 0.221 2.666"}, "largest_force_left_eV/Å": 0.006}, "electrons_in_r²SCAN": {"net_spin_μB": 0, "least_gap_within_one_spin_at_the_k_point_eV": 1.22, "energies_of_other_net_spins_above_it_unrelaxed_with_64_sites_and_one_k_point_eV": {"2 μB": 1.35}}, "top_of_the_host's_phonon_bands_in_r²SCAN": "416 cm⁻¹, from the force constants of a perfect cell of 216 sites.", "local_modes": [{"r²SCAN_wavenumber_cm⁻¹": 1434, "degeneracy": 1, "lies": "245% above the host's phonon bands", "motion": "It mainly stretches Si#2–H#1.", "shares_of_its_kinetic_energy": {"H#1": 0.98}, "moves_for_a_longest_of_1": {"H#1": "-0.58 0.58 -0.58"}, "changes_of_bonds_with_those_moves": {"H#1–Si#2": 1.03}, "direction_of_H#1's_move": "0° from a ⟨111⟩ direction", "isotopes_in_r²SCAN": [{"change": "D in place of H at H#1", "wavenumber_cm⁻¹": 1025, "shift_cm⁻¹": -409.2, "ratio_of_H's_to_D's": 1.399}], "anharmonic_in_r²SCAN": {"fundamental_cm⁻¹": "not given, as the stretch pulls on the neighbours too hard for one coordinate to describe it, which makes its harmonic value rough too", "change_in_Si#2–H#1_in_Å_and_energy_in_eV": ["-0.395 1.296", "-0.197 0.214", "0.000 0.000", "0.197 0.100", "0.395 0.290", "0.592 0.497", "0.790 0.704"]}, "by_method_with_64_sites_and_one_k_point_cm⁻¹": {"r²SCAN": 1511, "HSE06": 1465, "PBEsol": 1336, "RPBE": 1404}, "methods'_range_as_%_of_their_mean": 12.2}, {"r²SCAN_wavenumber_cm⁻¹": 808, "degeneracy": 2, "split_in_this_cell_into_cm⁻¹": [812, 805], "lies": "94% above the host's phonon bands", "motion": "H#1 moves across its bond to Si#2: a bend, or wag.", "shares_of_its_kinetic_energy": {"H#1": 0.98}, "isotopes_in_r²SCAN": [{"change": "D in place of H at H#1", "wavenumber_cm⁻¹": 579, "shift_cm⁻¹": -229.4, "ratio_of_H's_to_D's": 1.396}], "by_method_with_64_sites_and_one_k_point_cm⁻¹": {"r²SCAN": 849, "HSE06": 850, "PBEsol": 776, "RPBE": 799}, "methods'_range_as_%_of_their_mean": 9.2}, {"r²SCAN_wavenumber_cm⁻¹": 428, "degeneracy": 2, "split_in_this_cell_into_cm⁻¹": [428, 427], "lies": "3% above the host's phonon bands", "motion": "It's mostly a motion of other atoms, with under a tenth of its kinetic energy on H#1.", "shares_of_its_kinetic_energy": {"Si#2": 0.65, "Ge#4": 0.06, "Ge#3": 0.06, "Ge#5": 0.06}, "by_method_with_64_sites_and_one_k_point_cm⁻¹": {"r²SCAN": 425, "HSE06": 431, "PBEsol": 413, "RPBE": 421}, "methods'_range_as_%_of_their_mean": 4.3}], "light_atoms_in_r²SCAN": [{"atom": "H#1", "neighbours_Å": {"Si#2": 1.614}, "principal_axes": [{"axis": "-0.58 0.58 -0.58", "force_constant_eV/Å²": 7.47, "own_wavenumber_cm⁻¹": 1420, "quartiles_cm⁻¹": [1430, 1430, 1430]}, {"axis": "0.75 0.65 -0.09", "force_constant_eV/Å²": 2.4, "own_wavenumber_cm⁻¹": 805, "quartiles_cm⁻¹": [810, 810, 810]}, {"axis": "-0.32 0.49 0.81", "force_constant_eV/Å²": 2.36, "own_wavenumber_cm⁻¹": 798, "quartiles_cm⁻¹": [800, 800, 800]}], "harmonic_zero_point_energy_saved_by_D_meV": 54}], "bonds_by_method_with_64_sites_and_one_k_point_Å": {"H#1–Si#2": {"r²SCAN": 1.588, "HSE06": 1.603, "PBEsol": 1.636, "RPBE": 1.615}}, "host_crystal": {"primitive_cell_Å": ["2.7734 -2.7734 0.0000", "-2.7734 0.0000 -2.7734", "2.7734 2.7734 0.0000"], "supercell_matrices": {"64 sites": [[2, 4, 2], [2, 0, 2], [2, 0, -2]]}}, "run_times": ["r²SCAN relaxation, force constants and local modes, in VASP, in the small cell, on a 2×2×2 k-mesh (65 atoms): 4,854 s on 32 vCPUs (Intel Xeon).", "r²SCAN relaxation and displacements, in VASP, in the small cell (65 atoms): 1,473 s on 16 vCPUs (Intel Xeon).", "HSE06 relaxation and displacements, in VASP, in the small cell (65 atoms): 1,257 s on 32 vCPUs (Intel Xeon).", "PBEsol relaxation and displacements, in VASP, in the small cell (65 atoms): 397 s on 16 vCPUs (AMD EPYC).", "RPBE relaxation and displacements, in VASP, in the small cell (65 atoms): 488 s on 16 vCPUs (AMD EPYC).", "r²SCAN single point at another spin, in VASP, in the small cell (65 atoms): 247 s on 16 vCPUs (AMD EPYC)."]}